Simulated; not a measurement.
{"series": "Core-level shifts of the host's atoms around native defects in rock-salt MgO", "what_changes": "the defect, its site and its charge", "about": "These values are gathered from the members' own records, and the series may have further members that aren't given here. A pair of members is compared in the methods that have both. The methods disagree on it if two put it in opposite orders, each by more than any stated margin, and it's otherwise too close to tell if one is within that margin. Signs are counted likewise. A percentage is null where the mean size is within the margin. Agreement between methods doesn't show that they're right.", "quantities": [{"quantity": "the O 1s shift of any O that is bonded to H, or else of the defect's own O, or else of the one whose bonds it changes most, or if our count of bonds finds none, of the one within 5.5 Å that has the largest initial-state shift, against its own site in the perfect crystal (or, if it's on none, the mean of the sites), in eV", "methods_and_checks": ["Each is a ΔSCF shift in VASP, with a whole core hole, on r²SCAN's structure in a cell of 160 sites, and is positive for a higher binding energy. A small v is a vacancy. This method missed its lab check: r²SCAN's shifts of hosts' atoms were a mean 56% off those measured for the same bonds at surfaces, at interfaces and in films, mostly too large at charged defects and too small at neutral ones, and its shifts of guests were 89% off. That of Si–H in silicon had the wrong sign, and no metal's line was checked."], "members": [{"member": "O_i(-2)", "note": "The O is part of the defect itself, on no site of O's own or sharing one, and has 4 Mg at 1.83 Å and 4 O at 2.31 Å.", "r²SCAN": -4.42, "HSE06": -4.32, "PBEsol": -4.15}, {"member": "O_i(0)", "note": "The O is part of the defect itself, on no site of O's own or sharing one, and has 1 O at 1.43 Å and 3 Mg at 1.92 Å.", "r²SCAN": 1.9, "HSE06": 2.11, "PBEsol": 1.84}, {"member": "v_Mg(-2)", "note": "The O is on or near a site of its own, 2.2 Å from the nearest part of the defect, and has 5 Mg at 1.98 to 2.05 Å.", "r²SCAN": -1.48, "HSE06": -1.46, "PBEsol": -1.43}, {"member": "v_Mg–v_O(-2)", "note": "The O is on or near a site of its own, 2.2 Å from the nearest part of the defect, and has 5 Mg at 1.98 to 2.05 Å.", "r²SCAN": -1.45, "HSE06": -1.43, "PBEsol": -1.4}, {"member": "v_Mg–v_O(0)", "note": "The O is on or near a site of its own, 2.2 Å from the nearest part of the defect, and has 5 Mg at 1.98 to 2.04 Å.", "r²SCAN": -0.87, "HSE06": -0.86, "PBEsol": -0.82}, {"member": "v_O(+2)", "note": "The O is on or near a site of its own, 2.9 Å from the nearest part of the defect, and has 6 Mg at 2.06 to 2.19 Å. It was chosen for its initial-state shift.", "r²SCAN": 0.88, "HSE06": 0.89, "PBEsol": 0.85}, {"member": "v_O(0)", "note": "The O is on or near a site of its own, 3.0 Å from the nearest part of the defect, and has 6 Mg at 2.10 to 2.11 Å. It was chosen for its initial-state shift.", "r²SCAN": -0.12, "HSE06": -0.11, "PBEsol": -0.1}, {"member": "v_O–v_O(0)", "note": "The O is on or near a site of its own, 3.0 Å from the nearest part of the defect, and has 6 Mg at 2.10 to 2.11 Å. It was chosen for its initial-state shift.", "r²SCAN": -0.11, "HSE06": -0.11, "PBEsol": -0.1}], "agreement": {"margin": 0.1, "all methods": {"on_each_member's_sign": {"agree": 6, "disagree": 0, "too_close_to_tell": 2}, "on_each_pair's_order": {"agree": 26, "disagree": 0, "too_close_to_tell": 2}}, "HSE06 against r²SCAN": {"on_each_member's_sign": {"agree": 8, "disagree": 0}, "on_each_pair's_order": {"agree": 26, "disagree": 0, "too_close_to_tell": 2}, "mean_difference": 0.0475, "mean_absolute_difference_as_percent_of_the_mean_size": 3.4, "mean_absolute_difference_in_changes_between_members_as_percent_of_their_mean_size": 3.2}, "PBEsol against r²SCAN": {"on_each_member's_sign": {"agree": 6, "disagree": 0, "too_close_to_tell": 2}, "on_each_pair's_order": {"agree": 26, "disagree": 0, "too_close_to_tell": 2}, "mean_difference": 0.045, "mean_absolute_difference_as_percent_of_the_mean_size": 4.8, "mean_absolute_difference_in_changes_between_members_as_percent_of_their_mean_size": 4.7}}}, {"quantity": "the Mg 2p shift of the defect's own Mg, or else of the one whose bonds it changes most, or if our count of bonds finds none, of the one within 5.5 Å that has the largest initial-state shift, against its own site in the perfect crystal (or, if it's on none, the mean of the sites), in eV", "methods_and_checks": ["Each is a ΔSCF shift in VASP, with a whole core hole, on r²SCAN's structure in a cell of 160 sites, and is positive for a higher binding energy. A small v is a vacancy. This method missed its lab check: r²SCAN's shifts of hosts' atoms were a mean 56% off those measured for the same bonds at surfaces, at interfaces and in films, mostly too large at charged defects and too small at neutral ones, and its shifts of guests were 89% off. That of Si–H in silicon had the wrong sign, and no metal's line was checked. In our test on one pair of gas molecules, the frozen core of this PAW file for Mg made the Mg 2p shift 13% larger than all-electron ΔSCF's in PySCF."], "members": [{"member": "O_i(-2)", "note": "The Mg is on or near a site of its own, 1.8 Å from the nearest part of the defect, and has 7 O at 1.83 to 2.43 Å.", "r²SCAN": -1.57, "HSE06": -1.53, "PBEsol": -1.5}, {"member": "v_Mg(-2)", "note": "The Mg is on or near a site of its own, 4.2 Å from the nearest part of the defect, and has 6 O at 1.98 to 2.12 Å. It was chosen for its initial-state shift.", "r²SCAN": -0.96, "HSE06": -0.96, "PBEsol": -0.93}, {"member": "v_Mg–v_O(-2)", "note": "The Mg is on or near a site of its own, 2.1 Å from the nearest part of the defect, and has 5 O at 2.13 Å.", "r²SCAN": -1.29, "HSE06": -1.26, "PBEsol": -1.17}, {"member": "v_Mg–v_O(0)", "note": "The Mg is on or near a site of its own, 2.3 Å from the nearest part of the defect, and has 5 O at 1.96 to 2.06 Å. Another Mg shifts the other way, by -0.45 eV in r²SCAN.", "r²SCAN": 0.46, "HSE06": 0.49, "PBEsol": 0.44}, {"member": "v_O(+2)", "note": "The Mg is on or near a site of its own, 2.3 Å from the nearest part of the defect, and has 5 O at 1.95 to 2.07 Å.", "r²SCAN": 1.02, "HSE06": 1.04, "PBEsol": 1.0}, {"member": "v_O(0)", "note": "The Mg is on or near a site of its own, 2.1 Å from the nearest part of the defect, and has 5 O at 2.09 to 2.11 Å.", "r²SCAN": -0.38, "HSE06": -0.35, "PBEsol": -0.31}, {"member": "v_O–v_O(0)", "note": "The Mg is on or near a site of its own, 2.1 Å from the nearest part of the defect, and has 4 O at 2.10 to 2.12 Å.", "r²SCAN": -0.71, "HSE06": -0.65, "PBEsol": -0.59}], "agreement": {"margin": 0.1, "all methods": {"on_each_member's_sign": {"agree": 7, "disagree": 0}, "on_each_pair's_order": {"agree": 21, "disagree": 0}}, "HSE06 against r²SCAN": {"on_each_member's_sign": {"agree": 7, "disagree": 0}, "on_each_pair's_order": {"agree": 21, "disagree": 0}, "mean_difference": 0.03, "mean_absolute_difference_as_percent_of_the_mean_size": 3.3, "mean_absolute_difference_in_changes_between_members_as_percent_of_their_mean_size": 1.9}, "PBEsol against r²SCAN": {"on_each_member's_sign": {"agree": 7, "disagree": 0}, "on_each_pair's_order": {"agree": 21, "disagree": 0}, "mean_difference": 0.0529, "mean_absolute_difference_as_percent_of_the_mean_size": 7.0, "mean_absolute_difference_in_changes_between_members_as_percent_of_their_mean_size": 6.2}}}]}